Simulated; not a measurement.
{"formula": "Y11Mg9Pt4", "space_group": "Cmmm", "property": "magnetic ground state among collinear orders", "method": {"name": "r²SCAN", "program": "dft", "known_error": "On metals with no moment on V to Ni or in an f shell in our tests, it told rightly whether a magnet has a net moment or is an antiferromagnet in 4 of 7, gave moments to 7 of 18 that have no magnetic order, and made weak magnets' moments several times too large. Its competing phases and elements may have used any of our builds. Put on one zero, their energies agreed within 0.13 meV per atom in nine of ten, but about one magnetic run in fifty ended in another state."}, "notes": ["The moments are spins alone, and a site's is that within a sphere whose radius is about 0.4 of its atom's shortest bond.", "A label such as Y1 counts that element's sites, in the structure's order.", "The values with spin–orbit coupling rest on a further run, with no atom moved and the spins started along c. All the others leave it out."], "caution": "Some of these results are doubtful; see the notes after them.", "values": {"magnetic_order": "ferromagnetic", "kind_of_order_is_decided_in_this_method": false, "net_moment_μB_per_formula_unit": 0.89, "magnetisation_T": 0.017, "site_moments_μB": {"Y1": 0.18, "Y3": 0.09}, "spin_polarisation_at_fermi_level_percent": -1, "with_spin_orbit": {"sizes_of_spin_moments_μB": {"Y": {"from": 0.0, "to": 0.18}}, "net_spin_moment_μB_per_formula_unit": 0.87}, "without_it_on_the_same_k_points": {"sizes_of_spin_moments_μB": {"Y": {"from": 0.0, "to": 0.19}}, "net_spin_moment_μB_per_formula_unit": 1.15}, "list_of_orders": [{"order": "spins opposed in half of the Y1–Y1 pairs at 13.36 Å", "energy_meV_per_magnetic_atom": -0.1}, {"order": "parallel spins", "energy_meV_per_magnetic_atom": 0}, {"order": "spins opposed in all of the Y1–Y1 pairs at 13.36 Å", "energy_meV_per_magnetic_atom": 0.1}, {"order": "no moments", "energy_meV_per_magnetic_atom": 3.5}]}, "structure": {"cell": {"a": 14.749, "b": 22.288, "c": 3.699}, "sites": [["Y", "2a", 0, 0, 0], ["Y", "4g", 0.3104, 0, 0], ["Y", "4i", 0, 0.1583, 0], ["Y", "4i", 0, 0.3728, 0], ["Y", "8p", 0.2471, 0.1684, 0], ["Mg", "2c", 0.5, 0, 0.5], ["Mg", "8q", 0.1059, 0.2614, 0.5], ["Mg", "8q", 0.1464, 0.071, 0.5], ["Pt", "8q", 0.1497, 0.3998, 0.5]], "relaxed_in": "r²SCAN", "starting_structure": "a guess, made by putting other elements into another crystal's structure, and relaxing or resizing it with learned potentials"}, "ground_state": {"method": "r²SCAN", "program": "dft", "energy_above_hull_meV_per_atom": 0}, "notes_on_the_results": {"notes": ["By their coarse meshes of k-points, the list's energies can be several meV off.", "The polarisation is averaged over about 0.1 eV, and is negative since it favours the minority spin.", "The magnetic order is undecided, since the lowest states are too close to rank with confidence. One of them has opposed spins and no net moment, and the values are for another. DFT often gives a metal weak moments that the real one lacks, so this one's may not be real.", "No state is clearly lower than this one, of those found from nine collinear starts. The list's distances and energies, per magnetic atom, are from rougher runs with fewer k-points, on the structure relaxed from parallel spins. With the full k-points, and relaxed only where that promised a gain, the best other state lies 0.1 meV per magnetic atom lower. That is so slight that parallel spins are shown by convention. The atoms that count as magnetic here are 3/11 of the Y."]}}